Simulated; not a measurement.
{"formula": "Ru3Ga2Ge", "space_group": "Cmmm", "property": "Bader charges", "method": {"name": "r²SCAN, with Bader's analysis of the density", "program": "our DFT code", "known_error": "In our tests on over 100 crystals, our DFT code's and VASP's mean charges of an element differed by 0.01 e in the median, and by about 0.3 e at most, in perchlorates, where our DFT code's match a calculation with all the electrons."}, "notes": ["Sites are numbered by element in the order of the structure's list, and are given only where an element's atoms differ by 0.05 e or more.", "A Bader charge is not an oxidation state: in a salt it's usually smaller, and in an alloy it also counts how the atoms share the space.", "Our own script averages the atoms' charges, and gives any maximum of the density on a bond between two like atoms of a non-metal or metalloid to those atoms.", "Electrons between the atoms, as in an electride, count as an atom's unless the density has a maximum there."], "structure": {"cell": {"a": 4.242, "b": 12.729, "c": 2.999}, "sites": [["Ru", "2a", 0, 0, 0], ["Ru", "4i", 0, 0.3382, 0], ["Ga", "4j", 0, 0.1701, 0.5], ["Ge", "2c", 0.5, 0, 0.5]], "relaxed_in": "r²SCAN", "starting_structure": "a guess, made by putting other elements into another crystal's structure, and relaxing or resizing it with learned potentials"}, "values": {"mean_charges_e": {"Ru": -0.52, "Ga": 0.58, "Ge": 0.38}, "charges_of_unlike_sites_e": {"Ru1": -0.46, "Ru2": -0.55}, "mean_basin_volumes_Å3": {"Ru": 15.8, "Ga": 10.8, "Ge": 11.9}}, "ground_state": {"method": "r²SCAN", "program": "our DFT code", "energy_above_hull_meV_per_atom": 0, "magnetic_order": "none"}, "run_times": {"this_property": ["Our DFT code, r²SCAN single point with Bader charges (6 atoms, 1,080 k-points): 30 s on 4 vCPUs (AMD EPYC)."]}}